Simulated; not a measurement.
{"formula": "MgCu4Sb2", "space_group": "P4_2/mnm", "property": "plasma frequency and Fermi velocity", "method": {"name": "r²SCAN", "program": "The DFT code and BoltzTraP2 26.3.1", "known_error": "In our tests on 28 metals, its plasma frequencies missed the measured ones by 13% in the median and were mostly too high, most of all in the magnets Fe and FeSn, at 1.7 and 2.6 times the measured."}, "notes": ["BoltzTraP2 interpolated the bands from 567 irreducible k-points. The sums over the Fermi surface are at 300 K, without spin–orbit coupling. The plasma frequency is Drude's, unscreened. All electrons are taken to have one mean free path λ, which isn't calculated. Correlations that make electrons heavier are left out."], "caution": "The crystal's structure or ground state is in some doubt; see the notes after the results.", "structure": {"cell": {"a": 7.602, "c": 4.247}, "sites": [["Mg", "2a", 0, 0, 0], ["Cu", "8i", 0.0587, 0.6483, 0], ["Sb", "4f", 0.2865, 0.2865, 0]], "relaxed_in": "r²SCAN", "starting_structure": "a guess, made by putting other elements into a known structure and scaling its cell"}, "values": {"plasma_frequency_eV": 3.68, "rms_fermi_velocity_1e5_m_per_s": 6.6, "resistivity_times_mean_free_path_1e-16_ohm_m2": 25.3, "lowest_plasma_frequency_eV": 3.03, "highest_plasma_frequency_eV": 4.71, "resistivity_times_mean_free_path_along_best_axis_1e-16_ohm_m2": 16.5, "resistivity_times_mean_free_path_along_worst_axis_1e-16_ohm_m2": 34.5}, "ground_state": {"method": "r²SCAN", "program": "dft", "energy_above_hull_meV_per_atom": 121, "magnetic_order": "none"}, "notes_on_the_results": {"notes": ["The plasma frequency is 3.03 eV in the ab plane and 4.71 along c, with a root mean square of 3.68. On their own k-mesh, these sums have 0.21 states per eV and atom at the Fermi level.", "The resistivity times λ is 34.5 × 10⁻¹⁶ Ω m² in the ab plane and 16.5 along c, with a harmonic mean of 25.3.", "The remaining notes are on the crystal's structure and ground state.", "The crystal's relaxation moved far from the starting structure."]}, "run_times": {"this_property": ["r²SCAN single point with band energies, 7 runs (14 atoms, 225 k-points): from 6 s (bands at 42 k-points) to 45 s (bands at 320 k-points) on 16 vCPUs, summing to 3.4 min.", "BoltzTraP2, band interpolation and Boltzmann transport, 4 runs (14 atoms, 8 bands): from 5 s (42 irreducible k-points) to 7 s (567 irreducible k-points) on 4 vCPUs (AMD EPYC), summing to 23 s.", "Together these used 55 vCPU-minutes."]}}